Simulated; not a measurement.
{"series": "Adsorption of the hydrides of Si, P, S and Cl on fluorinated MgO(111), with 13.1 bridging F per nm²", "what_changes": "the element", "about": "These values are gathered from the members' own records, and the series may have further members that aren't given here. A pair of members is compared in the methods that have both. The methods disagree on it if two put it in opposite orders, each by more than any stated margin, and it's otherwise too close to tell if one is within that margin. Signs are counted likewise. A percentage is null where the mean size is within the margin. Agreement between methods doesn't show that they're right.", "quantities": [{"quantity": "adsorption energy, in eV", "methods_and_checks": ["Plane-wave PAW DFT, with one adsorbate in a periodic slab's cell. A learned potential proposed the poses, r²SCAN+rVV10 relaxed the best, and the other functionals took its lowest structure, which they relaxed again on metals and left as it was elsewhere, so another form may be lower in them. Each value is for the lowest structure found in which the adsorbate stays whole, counted from the clean slab and the free adsorbate, and is negative for binding. A member that reacted in every start, or in effect in its lowest structure, is missing. Reactions weren't searched for and no barrier was calculated, so a member with no remark on a lower product may be only metastable too. Members can also differ in their cell, as each one's coverage shows, and unlike surfaces in their slab's thickness and in how fully they're ended."], "members": [{"member": "SiH4", "note": "1.1 per nm²; no bond to the surface; its class is unchecked against measurements", "r²SCAN+rVV10": -0.16, "rev-vdW-DF2": -0.15, "RPBE-D3": -0.22, "HSE06-D3": -0.27, "ωB97M-V": -0.18}, {"member": "PH3", "note": "1.1 per nm²; no bond to the surface; its class is unchecked against measurements", "r²SCAN+rVV10": -0.14, "rev-vdW-DF2": -0.13, "RPBE-D3": -0.19, "HSE06-D3": -0.24, "ωB97M-V": -0.15}, {"member": "H2S", "note": "1.1 per nm²; no bond to the surface; its class is unchecked against measurements", "r²SCAN+rVV10": -0.14, "rev-vdW-DF2": -0.12, "RPBE-D3": -0.17, "HSE06-D3": -0.21, "ωB97M-V": -0.14}, {"member": "HCl", "note": "1.1 per nm²; hydrogen-bonded; its class is unchecked against measurements", "r²SCAN+rVV10": -0.14, "rev-vdW-DF2": -0.12, "RPBE-D3": -0.17, "HSE06-D3": -0.19, "ωB97M-V": -0.12}], "agreement": {"margin": 0.05, "all methods": {"on_each_member's_sign": {"agree": 4, "disagree": 0}, "on_each_pair's_order": {"agree": 0, "disagree": 0, "too_close_to_tell": 6}}, "rev-vdW-DF2 against r²SCAN+rVV10": {"on_each_member's_sign": {"agree": 4, "disagree": 0}, "on_each_pair's_order": {"agree": 0, "disagree": 0, "too_close_to_tell": 6}, "mean_difference": 0.015, "mean_absolute_difference_as_percent_of_the_mean_size": 10.3, "mean_absolute_difference_in_changes_between_members_as_percent_of_their_mean_size": null}, "RPBE-D3 against r²SCAN+rVV10": {"on_each_member's_sign": {"agree": 4, "disagree": 0}, "on_each_pair's_order": {"agree": 0, "disagree": 0, "too_close_to_tell": 6}, "mean_difference": -0.0425, "mean_absolute_difference_as_percent_of_the_mean_size": 29.3, "mean_absolute_difference_in_changes_between_members_as_percent_of_their_mean_size": null}, "HSE06-D3 against r²SCAN+rVV10": {"on_each_member's_sign": {"agree": 4, "disagree": 0}, "on_each_pair's_order": {"agree": 0, "disagree": 0, "too_close_to_tell": 6}, "mean_difference": -0.0825, "mean_absolute_difference_as_percent_of_the_mean_size": 56.9, "mean_absolute_difference_in_changes_between_members_as_percent_of_their_mean_size": null}, "ωB97M-V against r²SCAN+rVV10": {"on_each_member's_sign": {"agree": 4, "disagree": 0}, "on_each_pair's_order": {"agree": 0, "disagree": 0, "too_close_to_tell": 6}, "mean_difference": -0.0025, "mean_absolute_difference_as_percent_of_the_mean_size": 8.6, "mean_absolute_difference_in_changes_between_members_as_percent_of_their_mean_size": null}}}]}